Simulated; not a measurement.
{"property": "segregation of a dopant, solute or vacancy to a planar fault", "host": "ZnSe", "host_structure": "zinc-blende", "fault": "intrinsic stacking fault on (1 1 1)", "guest": "Na on a site of Zn, at a charge of −1", "series": ["Guests on sites of Zn at the intrinsic stacking fault on (1 1 1) in zinc-blende ZnSe"], "definition": "A segregation energy is that of the cell with the guest at a site, less that with it at the reference, 12.7 Å from the fault's middle. A negative one means that the fault binds the guest. The cell has a uniform background of opposite charge, and no free carriers. The record is for this charge alone, which needn't be the stable one. The fault is polar: in r²SCAN an electron's potential energy steps by +0.013 eV across it, as the height rises towards the cation face. So a negative guest lies 0.013 eV higher anywhere above the fault, until free carriers screen the step. Its energies are shifted to count from the crystal on the other side, with the repeated cell's own field taken out. Every method takes r²SCAN's step, so they agree more than they otherwise would.", "method": "r²SCAN, with plane waves and PAW, in a fixed periodic cell of 192 sites, in which the faults lie 26 Å apart and the guest 13.9 Å from its images. The learned potential PET-MAD, which knows no charge, relaxed 20 starts, with the guest or its neighbours pushed off each site. r²SCAN relaxed every atom, from each ideal site, shaken and without symmetry. The plane waves faded out smoothly about a cutoff of 450 eV, with Gaussian smearing of 0.01 eV, and energies are taken to zero width. The k-mesh was 2×2×1, shifted off Γ. The DFT code's search for lower electronic states ran on each final structure, and included magnetic ones. HSE06 and PBEsol repeated the main sites as single points on r²SCAN's structures, at 300 and 300 eV. The structures were scaled by 0.994 for PBEsol, which brings the pure host to that functional's own volume. There is no spin–orbit coupling, and no vibration or temperature. Neighbours are listed out to 2.99 Å, or to 1.22 times the nearest one's distance if that is more.", "known_errors": "No segregation energy has been checked against a measurement. Wider or longer cells moved ten guests' energies by 0.003 eV (3%) on average, and at most by 0.019. A search with about three times the starts, and harder shakes, changed one of 32 cases drawn at random by over 0.01 eV: an interstitial H, by 0.08. None of those guests had a lone pair.", "segregation_energy_on_the_site_nearest_the_fault's_middle_eV": {"r2SCAN": -0.043, "HSE06": -0.036, "PBEsol": -0.043}, "agreement": "The methods agree on the sign. They span 0.007, or 17% of their mean size.", "sites": [{"height_ang": 0.41, "segregation_energy_eV": {"r2SCAN": -0.043, "HSE06": -0.036, "PBEsol": -0.043}, "r2SCAN": {"without_the_guest": {"stacking": "hexagonal", "neighbours_ang": "4 Se at 2.457", "bader_charge_e": 0.84}, "neighbours_ang": "3 Se at 2.672, 1 Se at 2.681", "move_off_the_site_ang": 0.01, "bader_charge_e": 0.82, "gap_on_a_mesh_that_misses_the_band_edges_eV": 2.42}}, {"height_ang": -2.87, "segregation_energy_eV": {"r2SCAN": -0.02, "HSE06": -0.019, "PBEsol": -0.02}, "r2SCAN": {"without_the_guest": {"stacking": "hexagonal", "neighbours_ang": "4 Se at 2.456", "bader_charge_e": 0.84}, "neighbours_ang": "4 Se at 2.666", "move_off_the_site_ang": 0.03, "bader_charge_e": 0.82, "gap_on_a_mesh_that_misses_the_band_edges_eV": 2.44}}, {"height_ang": 3.69, "segregation_energy_eV": {"r2SCAN": -0.016}, "r2SCAN": {"without_the_guest": {"stacking": "cubic", "neighbours_ang": "4 Se at 2.454", "bader_charge_e": 0.84}, "neighbours_ang": "3 Se at 2.669, 1 Se at 2.680", "move_off_the_site_ang": 0.02, "bader_charge_e": 0.82, "gap_on_a_mesh_that_misses_the_band_edges_eV": 2.42}}, {"height_ang": 10.23, "segregation_energy_eV": {"r2SCAN": 0.012}, "r2SCAN": {"without_the_guest": {"stacking": "cubic", "neighbours_ang": "4 Se at 2.454", "bader_charge_e": 0.84}, "neighbours_ang": "4 Se at 2.664", "move_off_the_site_ang": 0.03, "bader_charge_e": 0.82, "gap_on_a_mesh_that_misses_the_band_edges_eV": 2.46}}, {"height_ang": -12.69, "role": "the reference", "stands_at_eV": 0.0, "r2SCAN": {"without_the_guest": {"stacking": "cubic", "neighbours_ang": "4 Se at 2.454", "bader_charge_e": 0.84}, "neighbours_ang": "4 Se at 2.664", "move_off_the_site_ang": 0.03, "bader_charge_e": 0.82, "gap_on_a_mesh_that_misses_the_band_edges_eV": 2.49}}], "clean_fault_r2SCAN": {"energy_mJ_per_m2": 18.9, "expansion_along_the_normal_ang": 0.024, "volume_for_each_site_ang3": 22.77}, "perfect_crystal_r2SCAN": {"space_group": "F-43m (216)", "unstrained_cell_to_which_the_indices_refer": {"a_ang": 5.667, "b_ang": 5.667, "c_ang": 5.667, "alpha": 90.0, "beta": 90.0, "gamma": 90.0}, "bulk_modulus_at_fixed_shape_and_sites_GPa": 65, "unstrained_gap_eV": 1.88}, "structures_r2SCAN": {"about": "The atoms are those nearest the guest, in Å from it, with z along the fault's normal.", "cell_ang": [[12.021, -6.94, 0.0], [0.0, 13.88, 0.0], [0.0, 0.0, 26.197]], "at_a_height_of_0.41_ang": ["Na 0.000 0.000 0.000", "Se -2.182 -1.261 -0.887", "Se 0.001 2.520 -0.888", "Se 2.183 -1.260 -0.887", "Se 0.000 -0.001 2.681", "Zn 0.000 2.356 -3.280", "Zn -2.041 -1.180 -3.280", "Zn 2.041 -1.179 -3.279", "Zn 1.993 3.515 -0.005", "Zn -4.040 -0.033 -0.006", "Zn -1.992 3.515 -0.005", "Zn 4.041 -0.033 -0.005", "Zn 2.049 -3.483 -0.005", "Zn -2.048 -3.484 -0.006", "Zn 0.000 2.306 3.335", "Zn -1.998 -1.154 3.335", "Zn 1.998 -1.154 3.335", "Se 0.000 -0.001 -4.061"], "at_the_reference": ["Na 0.000 0.000 0.000", "Se 0.000 0.000 2.663", "Se 2.164 1.250 -0.922", "Se 0.000 -2.499 -0.922", "Se -2.165 1.249 -0.922", "Zn -2.003 -1.156 3.293", "Zn 2.002 -1.156 3.293", "Zn 0.000 2.312 3.293", "Zn 2.044 3.478 -0.052", "Zn 4.034 0.031 -0.052", "Zn -1.991 -3.510 -0.052", "Zn 1.990 -3.510 -0.052", "Zn -4.035 0.031 -0.052", "Zn -2.044 3.478 -0.052", "Zn 2.045 1.181 -3.313", "Zn 0.000 -2.362 -3.313", "Zn -2.046 1.181 -3.313"]}, "run_times": ["r²SCAN relaxation of the perfect crystal, in the DFT code (2 atoms): 9 s on 8 vCPUs (AMD EPYC).", "r²SCAN relaxation of a fault, with single points of it and of the perfect crystal, in the DFT code, 2 runs (16 to 28 atoms): 96 to 167 s each on 16 vCPUs (AMD EPYC).", "a search of a guest's sites and forms on the learned potential PET-MAD (192 atoms): 125 s on 16 vCPUs (AMD EPYC).", "r²SCAN runs of the wide cell without a guest, in the DFT code, 2 runs (192 atoms): 82 to 373 s each on 16 vCPUs (AMD EPYC, AMD EPYC 9755).", "r²SCAN relaxation and single point of a guest at one site, in the DFT code, 5 runs (192 atoms): 660 to 2,056 s each on 16 vCPUs (AMD EPYC, Intel Xeon).", "HSE06 single points on r²SCAN's structures, in the DFT code (192 atoms): 77 s on one H100.", "PBEsol search for the perfect crystal's volume, in the DFT code (2 atoms): 4 s on 8 vCPUs (AMD EPYC).", "PBEsol single points on r²SCAN's structures, in the DFT code, 3 runs (192 atoms): 241 to 322 s each on 16 vCPUs (AMD EPYC, AMD EPYC 9755, Intel Xeon)."]}